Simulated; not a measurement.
{"property": "energy of slip along a plane", "host": "GaAs", "host_structure": "wurtzite", "slip": "slip by 1/3[1 -1 0 0] on (0 0 0 1), in the glide set", "series": ["The slip by 1/3[1 -1 0 0] on (0 0 0 1), in the glide set in wurtzite crystals", "Slip in wurtzite GaAs"], "definition": "It's the generalised stacking-fault energy: the excess over the perfect crystal, for each unit of area, as the crystal above a plane slips on that below. Its highest value is the unstable fault energy, and isn't a dislocation's Peierls barrier. On the straight path the atoms and the cell relax only along the normal. No atom relaxes along the vector, and the plane keeps its smallest cell, so a lower route may exist. Where the plane has unlike gaps between its layers of atoms, the curve is for one of them, which the structure shows.", "method": "r²SCAN, with plane waves and PAW, in a leaning periodic cell of 12 atoms with no vacuum, and one slip plane in its 20 Å. The learned potential PET-MAD mapped 99 shifts, up to 0.8 Å to either side of the straight path. It found no route over 4% lower, and r²SCAN's top fell by under 2% when it was shaken and freed sideways. The plane waves faded out smoothly about a cutoff of 390 eV, with Gaussian smearing of 0.05 eV, and energies are taken to zero width. It was relaxed on 7×7×2 k-points, and its energy is on 12×12×3. The DFT code's search for lower electronic states ran on each final structure, and included magnetic ones. HSE06, PBEsol and LDA repeated the highest points and the end as single points on r²SCAN's structures, at 300, 300 and 300 eV. The structures were scaled by 0.998 for PBEsol and 0.989 for LDA, which brings the pure host to that functional's own volume. HSE06 took the coarser mesh, and its energies add r²SCAN's change from that to the finer one. There is no spin–orbit coupling, and no vibration or temperature. Neighbours are listed out to 2.99 Å, or to 1.22 times the nearest one's distance if that is more.", "known_errors": "The energy of slip hasn't been checked against measurements. Cells half as long again moved six curves' tops by 0.3% on average. A search on a wider grid, with about four times the points, found no lower unbroken path for any of 20 curves drawn at random.", "geometry_r2SCAN": {"vector_in_the_printed_cells_ang": [0.0, 2.306, 0.0], "its_length_ang": 2.306, "gap_between_the_atomic_planes_ang": 0.831}, "straight_path": {"highest_energy_mJ_per_m2": {"r2SCAN": 1298, "HSE06": 1319, "PBEsol": 1262, "LDA": 1325}, "agreement": "The methods agree on the sign. They span 63, or 5% of their mean size.", "its_share_of_the_vector": 0.5, "steepest_slope_r2SCAN_GPa": 18.65, "curve_r2SCAN": {"share_of_the_vector": [0.1, 0.2, 0.3, 0.4, 0.5, 0.6, 0.7, 0.8, 0.9, 1.0], "energy_mJ_per_m2": [210, 624, 997, 1227, 1298, 1214, 971, 585, 160, -55.6], "restoring_stress_GPa": [15.81, 18.26, 13.41, 6.48, -0.28, -7.05, -14.0, -18.82, -16.24, 0.0], "expansion_along_the_normal_ang": [0.03, 0.09, 0.15, 0.19, 0.21, 0.19, 0.14, 0.07, 0.0, -0.04], "gap_on_the_mesh_eV": [0.87, 0.38, 0.1, 0.02, 0.02, 0.01, 0.09, 0.39, 0.91, 1.16], "shortest_distance_across_the_plane_ang": ["As–Ga 2.37", "As–Ga 2.33", "As–Ga 2.31", "As–Ga 2.31", "As–Ga 2.30", "As–Ga 2.30", "As–Ga 2.31", "As–Ga 2.33", "As–Ga 2.37", "As–Ga 2.45"]}, "at_the_highest_point_r2SCAN": {"on_the_coarser_mesh_mJ_per_m2": 1298, "nearest_inequivalent_atoms": [{"element": "As", "height_ang": -3.82, "neighbours_ang": "3 Ga at 2.449, 1 Ga at 2.460", "bader_charge_e": -0.76}, {"element": "Ga", "height_ang": -2.99, "neighbours_ang": "1 As at 2.418, 3 As at 2.449", "bader_charge_e": 0.8}, {"element": "As", "height_ang": -0.58, "neighbours_ang": "2 Ga at 2.305, 1 Ga at 2.418", "bader_charge_e": -0.81}, {"element": "Ga", "height_ang": 0.58, "neighbours_ang": "2 As at 2.305, 1 As at 2.419", "bader_charge_e": 0.76}, {"element": "As", "height_ang": 2.99, "neighbours_ang": "1 Ga at 2.419, 3 Ga at 2.450", "bader_charge_e": -0.77}, {"element": "Ga", "height_ang": 3.82, "neighbours_ang": "3 As at 2.450, 1 As at 2.457", "bader_charge_e": 0.78}], "cell_ang": [[3.994, 0.0, 0.0], [1.997, 3.459, 0.0], [0.0, 1.153, 19.976]], "atoms_ang": ["Ga 1.997 1.153 0.364", "As 1.997 1.153 2.823", "Ga 3.994 2.306 3.648", "As 3.994 2.306 6.066", "Ga 1.997 2.306 7.216", "As 1.997 2.306 9.635", "Ga 3.994 3.459 10.464", "As 3.994 3.459 12.920", "Ga 1.997 2.306 13.756", "As 1.997 2.306 16.211", "Ga 3.994 3.459 17.046", "As 3.994 3.459 19.503"]}}, "energy_at_the_straight_path's_end_mJ_per_m2": {"r2SCAN": -55.6, "HSE06": -48.1, "PBEsol": -52.4, "LDA": -56.3}, "perfect_crystal_r2SCAN": {"space_group": "P6_3mc (186)", "unstrained_cell_to_which_the_indices_refer": {"a_ang": 3.994, "b_ang": 3.994, "c_ang": 6.589, "alpha": 90.0, "beta": 90.0, "gamma": 120.0}, "bulk_modulus_at_fixed_shape_and_sites_GPa": 72, "unstrained_gap_eV": 0.96, "atoms": [{"element": "Ga", "neighbours_ang": "3 As at 2.451, 1 As at 2.463", "bader_charge_e": 0.78}, {"element": "As", "neighbours_ang": "3 Ga at 2.451, 1 Ga at 2.463", "bader_charge_e": -0.78}]}, "run_times": ["r²SCAN relaxation of the perfect crystal, in the DFT code (4 atoms): 16 s on 8 vCPUs (AMD EPYC).", "a search of paths of slip on the learned potential PET-MAD (8 atoms): 25 s on 16 vCPUs (Intel Xeon).", "r²SCAN single points of the perfect crystal, in the DFT code (12 atoms): 30 s on 8 vCPUs (AMD EPYC 9755).", "r²SCAN relaxations and single points along a slip, in the DFT code, 2 runs (12 atoms): 264 to 829 s each on 16 vCPUs (AMD EPYC 9755).", "HSE06 single points on r²SCAN's structures, in the DFT code (12 atoms): 236 s on 16 vCPUs (AMD EPYC 9755).", "PBEsol search for the perfect crystal's volume, in the DFT code (4 atoms): 12 s on 8 vCPUs (Intel Xeon).", "PBEsol single points on r²SCAN's structures, in the DFT code (12 atoms): 71 s on 16 vCPUs (Intel Xeon 6975P-C).", "LDA search for the perfect crystal's volume, in the DFT code (4 atoms): 10 s on 8 vCPUs (Intel Xeon).", "LDA single points on r²SCAN's structures, in the DFT code (12 atoms): 53 s on 16 vCPUs (AMD EPYC 9755)."]}